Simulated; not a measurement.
{"reaction": "WH2Cp2 + Al(CH3)3 → WH2(CH3)Cp + Al(CH3)2Cp", "what": "Exchange of ligands in the gas: Cp on W changes places with CH3 on the Al of Al(CH3)3.", "abbreviations": {"Cp": "cyclopentadienyl, C5H5"}, "about": "One reaction of two uncharged molecules in the gas. The first is a precursor for atomic layer or chemical vapour deposition, a fragment of one or the product of its earlier exchanges, and the other a co-reactant, etchant, by-product or radical that it may meet. Such reactions run where doses overlap, and are only analogues of those on a surface. The reaction was listed by rule, so the same pair may react faster in another way, and its molecules may never have been made. Each is taken as a monomer, though some, such as BH3 and many of Al's, dimerise. Formulas show which atoms are joined, and no multiple bonds.", "method": {"program": "PySCF 2.15.1, in Gaussian basis sets with density fitting. Elements beyond Kr have scalar-relativistic core potentials, and lighter ones no relativity.", "search": "The learned potential OrbMol-v2 searched each molecule's shapes, conformers and spins. It sought the path from random guesses with the bonds half made, and by drawing the free molecules together, and followed each saddle down on both sides. Isomers of one complex are taken to interconvert freely.", "structures": "The lowest few forms of each molecule and the lowest path's saddles were relaxed in ωB97X-D3(BJ), in def2-TZVP with def2-SVP on C and H. So were that path's intermediates, and the reactants' complex and the deepest one where the potential binds them by over 34 kJ/mol, in one whole spin. That functional also gave the harmonic vibrations (by finite differences), the dipoles, the Mayer bond orders and the Hirshfeld charges, whose free atoms are spherical, spin-restricted Hartree–Fock ones.", "energies": "Single points on those structures in def2-TZVPD, with no counterpoise correction. ωB97M-V is the main method, and each molecule has the spin that is lowest in it. Open shells are unrestricted, and so is a singlet saddle, pair's complex or molecule with a partly filled d shell, where ωB97X-D3(BJ) finds that lower. Those states were tested for stability only in that functional, from which the others start. The d⁰ molecules of Cr, Ru and Os were tested too, unless a doubt says otherwise, but are taken as open shells only where all four functionals prefer that by 8 kJ/mol or more, since exact exchange favours it. Other singlet molecules are restricted and untested. r²SCAN has no exact exchange, and usually puts barriers too low. Spin–orbit coupling is left out, but for the levels of free O, OH and halogen atoms, which are from separate first-order PBE0 runs in our DFT code.", "thermal_terms": "Ideal gases at 1 bar, of rigid rotors with unscaled harmonic vibrations, each in one conformer. The entropy of modes under about 100 cm⁻¹ is damped by Grimme's formula. All the methods share these terms.", "rates": "Transition-state theory from the free reactants over each saddle, with Eckart's tunnelling. That is in series with their meeting, as hard spheres 5 Å across, and with the products' parting, by detailed balance with such a meeting (or for a single product, with its falling apart at kT/h). They're forward rates, in the limit of high pressure, with any complex in a steady state. An error of 10 kJ/mol changes one eightfold at 300 °C. The shared entropies' error can be tenfold too, and isn't in the spread."}, "known_errors": ["Against measurements on small molecules, ωB97M-V missed three of our five marks. Its reaction enthalpies are off by 7 kJ/mol on average (8%) in 27 cases with no transition metal, which passed, and by 20 (24%) in 14 with one, which missed. Its 16 rates of abstraction are off threefold on average, which passed. Its 12 other rates are off twentyfold, and their changes between like cases by 106%, which missed. The worst are its only two of transition metals: Ti(NMe2)4 with NH3 is ten million times too slow, for no known reason, and Fe(CO)4 with H2, which changes spin, 20,000 times too fast. Its 20 activation energies are off by 7 kJ/mol (42%), which missed. In that order CCSD(T), which lacks that Ti case, is off by 6%, 16%, elevenfold, eightfold and 21%. Four more cases have no calculated rate. Nearly all the rates are of silanes and germanes, and none is of Mo, W, Ru, Rh or Ir, nor of an exchange between centres, a silylation, an addition to an oxo or a transfer of O.", "In 47 random cases with a rate, most of them small, a separate search from other random starts gave one over ten times higher in 1 (2%), by 300,000 times, and over ten times lower in 2.", "DFT refines only the potential's lowest saddle for a stage, unless that fails. "], "molecules": {"WH2Cp2": {"spin": "singlet", "reacting_bonds": ["W–C 2.22 Å, order 0.55; summed over that group's 5 donor atoms, 2.46"], "charges_e": ["W +0.17"], "dipole_D": 1.55, "symmetry_number": 2}, "Al(CH3)3": {"spin": "singlet", "reacting_bonds": ["Al–C 1.96 Å, order 1.05"], "dipole_D": 0.01, "symmetry_number": 6}, "WH2(CH3)Cp": {"spin": "singlet", "reacting_bonds": ["W–C 2.10 Å, order 1.01"], "charges_e": ["W +0.34"], "dipole_D": 2.16, "symmetry_number": 1}, "Al(CH3)2Cp": {"spin": "singlet", "reacting_bonds": ["Al–C 2.26 Å, order 0.42; summed over that group's 5 donor atoms, 1.88"], "charges_e": ["Al +0.50"], "dipole_D": 0.93, "symmetry_number": 1}}, "reaction_enthalpy_at_298_K_kJ_mol": {"ωB97M-V": 221.6, "PW6B95-D3(BJ)": 221.9, "PBE0-D3(BJ)": 223.6, "r²SCAN-D4": 211.0, "range": "12.6 kJ/mol, 6% of their mean size", "signs": "agree"}, "of_which_zero_point_kJ_mol": -8.7, "reaction_entropy_at_298_K_J_mol_K": 37.0, "ωB97M-V_reaction_free_energy_at_1_bar_kJ_mol": {"100 °C": 207.6, "200 °C": 203.5, "300 °C": 199.2, "400 °C": 194.7}, "paths": [{"whole_spin": "singlet", "tries": 216, "path": "The lowest found. A lower one may exist.", "stages": [{"saddle_between": "the reactants' complex and the products' complex, by descents in DFT", "imaginary_mode_cm-1": "106i", "enthalpy_over_the_free_reactants_at_298_K_kJ_mol": {"ωB97M-V": 139.6, "PW6B95-D3(BJ)": 132.7, "PBE0-D3(BJ)": 132.2, "r²SCAN-D4": 135.3, "range": "7.4 kJ/mol, 5% of their mean size", "signs": "agree"}, "of_which_zero_point_kJ_mol": 13.8, "entropy_at_298_K_J_mol_K": -214.4, "parting": ["W–C 2.09 Å, order 0.76; summed over that group's 5 donor atoms, 2.38", "Al–C 2.42 Å, order 0.30"], "forming": ["W–C 2.26 Å, order 0.89", "Al–C 2.54 Å, order 0.23; summed over that group's 5 donor atoms, 0.28"], "other_bonds_between_the_two": ["W–Al 2.70 Å, order 0.39", "H–Al 1.75 Å, order 0.40"], "charge_on_the_first_reactants_atoms_e": 0.12, "structure_Å": "W 0.00 0.00 0.00; C 0.80 1.25 -1.82; H 0.48 2.27 -1.98; C 0.16 0.09 -2.33; H -0.73 0.07 -2.96; C 0.87 -1.05 -1.86; H 0.63 -2.08 -2.08; C 1.98 -0.59 -1.06; H 2.73 -1.21 -0.58; C 1.93 0.83 -1.05; H 2.63 1.49 -0.55; C 0.65 -1.24 1.55; H 1.69 -1.28 1.89; C -0.44 -0.52 2.22; H -0.19 0.17 3.03; C -1.59 -1.49 2.35; H -2.45 -1.36 3.02; C -1.39 -2.46 1.44; H -2.06 -3.29 1.21; C -0.10 -2.18 0.73; H 0.39 -2.96 0.15; H 0.89 1.06 0.98; H -0.77 1.61 0.17; Al -2.07 1.19 1.27; C -3.74 1.89 0.49; H -3.71 2.09 -0.59; H -4.59 1.20 0.66; H -4.01 2.84 1.00; C -2.15 -0.44 -0.53; H -2.92 -0.74 0.21; H -1.97 -1.37 -1.07; H -2.62 0.28 -1.22; C -1.94 1.92 3.10; H -0.92 2.26 3.34; H -2.62 2.78 3.21; H -2.22 1.19 3.88"}], "lowest_complexes_found": [{"what": "the reactants' complex", "enthalpy_over_the_free_reactants_at_298_K_kJ_mol": {"ωB97M-V": -71.4, "PW6B95-D3(BJ)": -77.8, "PBE0-D3(BJ)": -69.3, "r²SCAN-D4": -62.4, "range": "15.4 kJ/mol, 22% of their mean size", "signs": "agree"}, "entropy_at_298_K_J_mol_K": -196.1, "parting": ["W–C 2.25 Å, order 0.54; summed over that group's 5 donor atoms, 2.55", "Al–C 2.01 Å, order 1.05"], "forming": ["W–C 3.89 Å, order 0.00", "Al–C 2.96 Å, order 0.00"], "other_bonds_between_the_two": ["W–Al 2.94 Å, order 0.26", "H–Al 2.04 Å, order 0.17"], "charge_on_the_first_reactants_atoms_e": 0.41}]}], "rates": {"°C": [100, 200, 300, 400], "log10_rate_constant_cm3_per_molecule_and_s": {"ωB97M-V": [-38.7, -32.8, -29.8, -27.7], "PW6B95-D3(BJ)": [-38.7, -32.3, -29.2, -27.2], "PBE0-D3(BJ)": [-39.0, -32.4, -29.2, -27.2], "r²SCAN-D4": [-37.3, -32.2, -29.4, -27.4], "range": [1.7, 0.6, 0.6, 0.5]}, "ωB97M-V_log10_chance_per_collision": [-29.2, -23.3, -20.4, -18.3], "ωB97M-V_limited_at_300_°C_by": "a saddle", "ωB97M-V_tunnelling_factor_at_the_highest_saddle": [1.0, 1.0, 1.0, 1.0]}, "doubts": ["Some of these results are doubtful; see the notes after them."], "notes_on_the_results": {"doubts": ["On the potential the singlet saddle's descent towards the reactants stops in a strained form, about 116 kJ/mol over them. The way between the two wasn't sought, so the barrier may be higher."]}, "run_times": ["search over shapes, conformers and spins, with the learned potential OrbMol-v2, 4 runs (13 to 23 atoms): 26 to 240 s each on 4 vCPUs (AMD EPYC).", "ωB97X-D3(BJ) relaxations and vibrations, and single points in four functionals, in PySCF, 3 runs (17 to 23 atoms): 788 to 2,770 s each on 8 vCPUs (AMD EPYC, Intel Xeon).", "ωB97X-D3(BJ) relaxations and vibrations, and single points in four functionals, in PySCF (13 atoms): 320 s on 4 vCPUs (AMD EPYC).", "search for a reaction's path, with the learned potential OrbMol-v2, 2 runs (36 atoms): 2,631 to 4,117 s each on 16 vCPUs (AMD EPYC).", "ωB97X-D3(BJ) saddle search and vibrations, and single points in four functionals, in PySCF (36 atoms): 10,438 s on 16 vCPUs (Intel Xeon).", "ωB97X-D3(BJ) relaxation of a complex, its vibrations, and single points in four functionals, in PySCF (36 atoms): 8,314 s on 16 vCPUs (AMD EPYC)."]}